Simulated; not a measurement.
{"material": "amorphous Si₈₃Ta₁₇ oxynitride with 5% N", "family": "silicate, aluminate and oxynitride glasses", "design": {"Al": 0, "Mg": 0, "Sr": 0, "La": 0, "Y": 0, "Sc": 0, "Ta": 17, "Ti": 0, "nitrogen": 5}, "nominal_atomic_percent": {"Si": 27.36, "Ta": 5.6, "O": 63.69, "N": 3.35}, "method": "One small cell of this glass, which a learned potential quenched from the melt. r²SCAN in the DFT code relaxed the atoms without spin, in a cell whose volume the potential had set, and HSE06 was run on the result. A gap lies between a cell's highest filled and lowest empty levels at Γ, so tail and defect states count. The formation energy is from the elements' crystals and O₂ and N₂ molecules, with no correction. The quench is many orders of magnitude faster than any real melt's, and the glass has no hydrogen or pores, so a deposited film may be denser or lighter. This composition may crystallise, unmix or lose nitrogen when it is really melted.", "check_against_measurements": "None of these values has been checked against measurements.", "atoms_in_the_cell": {"N": 2, "O": 51, "Si": 22, "Ta": 4}, "shows_crystalline_order": false, "formation_energy_ev_per_atom": -2.834, "r2scan_gap_ev": 2.959, "hse06_gap_ev": 3.989, "relaxation": {"converged": true, "steps": 10, "energy_change_ev": -0.137, "largest_force_left_ev_per_angstrom": 0.023}, "structure_from_the_learned_potential": {"cubic_cell_side_angstrom": 10.662, "positions_angstrom": {"N": [[5.898, 8.541, 3.454], [7.075, 2.531, 3.394]], "O": [[9.938, 6.414, 8.553], [6.397, 0.676, 9.284], [2.07, 10.256, 3.313], [7.046, 2.902, 10.471], [10.243, 8.947, 9.389], [8.432, 1.655, 5.649], [7.567, 8.918, 9.289], [0.842, 2.883, 2.648], [0.261, 0.691, 1.266], [1.902, 7.75, 1.391], [8.584, 4.268, 6.375], [5.309, 6.8, 5.416], [3.101, 9.971, 5.391], [0.429, 5.959, 0.194], [8.889, 0.374, 10.184], [9.376, 2.818, 1.127], [7.611, 4.748, 1.659], [9.974, 4.195, 4.216], [3.065, 1.937, 4.788], [2.018, 4.256, 4.618], [3.163, 7.66, 9.699], [9.685, 8.726, 6.707], [4.143, 9.128, 1.106], [6.849, 10.162, 0.923], [7.806, 2.482, 8.022], [0.721, 8.422, 4.74], [5.091, 7.34, 7.994], [4.889, 6.291, 2.645], [3.231, 7.767, 4.024], [2.891, 5.362, 1.06], [6.49, 8.967, 6.053], [3.7, 5.177, 8.667], [0.675, 1.345, 9.145], [3.959, 3.885, 6.413], [9.463, 1.218, 3.3], [8.855, 4.722, 10.079], [0.893, 5.627, 2.721], [4.661, 4.003, 4.053], [5.139, 4.043, 1.48], [8.612, 8.574, 4.342], [4.51, 0.486, 3.196], [2.466, 2.825, 8.122], [7.184, 0.003, 3.99], [1.933, 9.856, 10.438], [7.537, 7.015, 7.275], [5.154, 2.914, 8.567], [5.106, 6.259, 10.589], [7.464, 5.32, 4.263], [0.516, 4.082, 9.095], [9.705, 6.461, 5.321], [10.424, 2.564, 7.126]], "Si": [[10.285, 5.281, 9.653], [4.497, 5.48, 1.243], [9.876, 8.05, 5.231], [8.201, 3.775, 0.543], [7.107, 9.147, 4.547], [6.08, 7.489, 6.712], [2.191, 8.977, 4.386], [0.787, 4.236, 3.559], [3.197, 0.468, 4.19], [8.825, 2.725, 6.791], [3.838, 3.696, 7.994], [0.863, 2.727, 8.32], [2.773, 8.606, 0.303], [6.578, 2.287, 9.057], [8.873, 5.097, 5.015], [10.291, 1.919, 2.108], [3.44, 3.521, 4.946], [1.516, 6.171, 1.345], [8.049, 1.417, 4.082], [4.291, 6.597, 9.2], [7.446, 10.357, 10.048], [4.797, 7.297, 3.941]], "Ta": [[5.469, 9.911, 2.159], [8.95, 7.985, 8.269], [6.35, 4.15, 3.073], [0.151, 10.593, 10.205]]}}, "structure_relaxed_by_dft": {"cubic_cell_side_angstrom": 10.662, "positions_angstrom": {"N": [[5.885, 8.56, 3.468], [7.072, 2.563, 3.439]], "O": [[9.92, 6.418, 8.582], [6.423, 0.692, 9.242], [2.088, 10.246, 3.275], [7.042, 2.899, 10.482], [10.219, 8.996, 9.356], [8.45, 1.675, 5.677], [7.575, 8.942, 9.266], [0.831, 2.861, 2.663], [0.253, 0.677, 1.296], [1.886, 7.715, 1.387], [8.63, 4.298, 6.388], [5.293, 6.802, 5.403], [3.14, 9.964, 5.343], [0.424, 5.939, 0.21], [8.885, 0.35, 10.246], [9.352, 2.791, 1.145], [7.644, 4.74, 1.703], [9.958, 4.197, 4.198], [3.065, 1.916, 4.76], [1.995, 4.22, 4.644], [3.135, 7.631, 9.687], [9.687, 8.738, 6.709], [4.105, 9.076, 1.1], [6.775, 10.174, 0.893], [7.853, 2.514, 8.047], [0.718, 8.469, 4.738], [5.071, 7.342, 7.981], [4.895, 6.299, 2.636], [3.209, 7.757, 3.99], [2.918, 5.35, 1.028], [6.475, 8.969, 6.054], [3.705, 5.162, 8.649], [0.649, 1.371, 9.156], [3.97, 3.849, 6.4], [9.449, 1.219, 3.328], [8.848, 4.694, 10.085], [0.93, 5.593, 2.729], [4.632, 4.01, 4.019], [5.18, 4.05, 1.488], [8.608, 8.585, 4.361], [4.499, 0.503, 3.119], [2.482, 2.801, 8.13], [7.175, 0.028, 4.036], [1.895, 9.827, 10.461], [7.524, 7.032, 7.274], [5.179, 2.932, 8.555], [5.112, 6.258, 10.571], [7.481, 5.353, 4.292], [0.535, 4.101, 9.088], [9.747, 6.473, 5.327], [10.461, 2.576, 7.112]], "Si": [[10.272, 5.267, 9.669], [4.526, 5.46, 1.229], [9.88, 8.064, 5.234], [8.187, 3.767, 0.571], [7.103, 9.169, 4.565], [6.073, 7.488, 6.706], [2.198, 8.987, 4.359], [0.782, 4.213, 3.572], [3.208, 0.463, 4.147], [8.855, 2.758, 6.807], [3.85, 3.681, 7.981], [0.878, 2.743, 8.315], [2.728, 8.566, 0.288], [6.601, 2.307, 9.053], [8.896, 5.118, 5.021], [10.274, 1.911, 2.127], [3.436, 3.508, 4.921], [1.539, 6.125, 1.344], [8.053, 1.433, 4.122], [4.287, 6.582, 9.192], [7.429, 10.366, 10.042], [4.779, 7.29, 3.925]], "Ta": [[5.414, 9.87, 2.129], [8.965, 7.995, 8.276], [6.381, 4.182, 3.114], [0.137, 10.626, 10.219]]}}, "run_times": ["a learned potential's quench at 7 K/ps in LAMMPS, 4 melts to a run, 4 runs (400 to 401 atoms): 3,782 to 4,994 s each on 4 vCPUs (AMD EPYC).", "a learned potential's quench of 6 small cells in LAMMPS (82 atoms): 264 s on 4 vCPUs (AMD EPYC).", "r²SCAN relaxation, 6 runs (79 to 82 atoms): 43 to 122 s each on 16 vCPUs (AMD EPYC, Intel Xeon).", "r²SCAN single point, 6 runs (79 to 82 atoms): 6 to 11 s each on 16 vCPUs (AMD EPYC).", "HSE06 single point, 6 runs (79 to 82 atoms): 15 to 27 s each on 16 vCPUs (AMD EPYC)."]}